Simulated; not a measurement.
{"formula": "Ni7P3", "space_group": "R-3", "property": "plasma frequency and Fermi velocity", "method": {"name": "r²SCAN", "program": "The DFT code and BoltzTraP2 26.3.1", "known_error": "In our tests on 28 metals, its plasma frequencies missed the measured ones by 13% in the median and were mostly too high, most of all in the magnets Fe and FeSn, at 1.7 and 2.6 times the measured."}, "notes": ["BoltzTraP2 interpolated the bands from 1170 irreducible k-points. The sums over the Fermi surface are at 300 K, without spin–orbit coupling. The plasma frequency is Drude's, unscreened. All electrons are taken to have one mean free path λ, which isn't calculated. Correlations that make electrons heavier are left out."], "values": {"plasma_frequency_eV": 2.68, "rms_fermi_velocity_1e5_m_per_s": 2.66, "resistivity_times_mean_free_path_1e-16_ohm_m2": 19.4, "lowest_plasma_frequency_eV": 2.59, "highest_plasma_frequency_eV": 2.86, "resistivity_times_mean_free_path_along_best_axis_1e-16_ohm_m2": 17.4, "resistivity_times_mean_free_path_along_worst_axis_1e-16_ohm_m2": 20.6}, "structure": {"cell": {"a": 10.907, "c": 6.505}, "sites": [["Ni", "6c", 0, 0, 0.1839], ["Ni", "18f", 0.03, 0.2392, 0.3724], ["Ni", "18f", 0.0752, 0.5681, 0.6565], ["P", "18f", 0.0131, 0.1936, 0.7112]], "relaxed_in": "r²SCAN", "starting_structure": "a guess, made by putting other elements into another crystal's structure, and relaxing or resizing it with learned potentials"}, "ground_state": {"method": "r²SCAN", "program": "dft", "energy_above_hull_meV_per_atom": 31, "magnetic_order": "none"}, "notes_on_the_results": {"notes": ["The plasma frequency is 2.59 eV in the ab plane and 2.86 along c, with a root mean square of 2.68. On their own k-mesh, these sums have 0.43 states per eV and atom at the Fermi level.", "The resistivity times λ is 20.6 × 10⁻¹⁶ Ω m² in the ab plane and 17.4 along c, with a harmonic mean of 19.4."]}, "run_times": {"this_property": ["r²SCAN single point with band energies, 8 runs (20 atoms, 6×6×6 k-mesh): from 16 s (bands at 60 k-points) to 76 s (bands at 320 k-points) on 16 vCPUs (Intel Xeon), summing to 7.3 min.", "BoltzTraP2, band interpolation and Boltzmann transport, 4 runs (20 atoms, 8 bands): from 3 s (60 irreducible k-points) to 7 s (1,170 irreducible k-points) on 4 vCPUs (AMD EPYC), summing to 17 s.", "Together these used 2.0 vCPU-hours."]}}